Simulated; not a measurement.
{"property": "local vibrational modes of a defect", "host": "wurtzite AlN", "formula": "AlN", "defect": "B on a site of Al paired with an interstitial N", "symbol": "B_Al–N_i", "charge": "-1", "space_group_of_the_host": "P6_3mc", "series": ["Local modes of an interstitial N paired with another defect, in wurtzite AlN", "Local modes of B_Al–N_i in wurtzite AlN, by charge", "Local modes of B_Al–N_i(-1) across hosts"], "method": "Every value is calculated by DFT, and not measured, in the plane-wave PAW program VASP 6.6.1, and is in the meta-GGA r²SCAN unless it's under another method's name. The cell has 72 sites, on the lattice of r²SCAN in our DFT code, with one mean-value k-point, a cutoff of 500 eV and the PAW files Al, B_GW and N_GW_new. Its charge has a uniform background, and its forces no correction for that. Each run began with a rough one in PBEsol, from neutral atoms, whose mismatch in charge can set off a BRMIX warning there. The form and spin that it starts from were the lowest at this charge in HSE06, in a search of many sites, shapes and spins in our DFT code, on an earlier build, in which this charge is stable for some Fermi levels. That leaves out states whose carrier spreads into the host's bands. Such a search misses a lower form in about 4% of cases. r²SCAN relaxed that start, and moved each light atom (B#2 and N#1) by ±0.02 Å along three axes. The other force constants began as the perfect supercell's in r²SCAN, with guessed springs for new bonds. Those that a local mode needs were then calculated, by further moves along it, until at least 95% of it lay along calculated moves. That analysis is by our own code. To compare methods, the screened hybrid HSE06 and the GGAs PBEsol and RPBE were each set to relax the defect in that cell, and to move it there along the highest of those modes, up to three (only the highest of a degenerate set), allowing for a small change in their shape. All keep that one lattice. Each method's own would change its values. There is no dispersion term, spin–orbit coupling, temperature or zero-point expansion of the lattice.", "lab_check": "For modes of heavier atoms, r²SCAN passed a check against 45 measured lines in semiconductors, with none in an oxide. It found no mode for one. Its harmonic values of the rest were 2.0% off on average and 9% at worst, and its changes between defects in one host were 8% off, with the right sign in 269 of the 270 that were over 3%. HSE06 was about 2% off, and PBEsol and RPBE 3 to 4% too low. Over both H and heavier atoms, 45 isotope shifts were 4.6% off. Most of the measured lines were read in abstracts, reviews and tables, and no mode in a gap of the host's bands was among them.", "known_error": "In 95 defects in oxides, nitrides and other crystals with wide gaps, a cell of about twice this size changed local modes by 0.5% on average and 2.6% at most, but for one that relaxed otherwise. A 2×2×2 k-mesh changed those of about 120 defects by 0.2% on average and 3% at most. Harder PAW files at 950 eV changed 115 defects' modes by 0.5% on average and 7% at most. Moving every atom changed three defects' by at most 0.2%. A mode near a band's edge can count as local in one cell and not in another, and one can be missed if it's weakly localised, above all in a gap, or if it lies mostly on a displaced neighbour. Under 1,000 cm⁻¹ HSE06's values, which come from its forces, are now and then rough. ", "definitions": "A local mode here lies outside the perfect crystal's phonon bands (over 1% above their top, or in a gap and 2.5% clear of them), and has at least 30% of its kinetic energy on the light atoms and their neighbours. The defect's other atoms may have modes of their own, which are given apart, and only where they were calculated and lie over 2% above the bands. The point group is that of the atoms within about 3 Å of the defect, to 0.05 Å. Modes that it makes degenerate are given as one, at their mean, since the cell's shape and its k-points can split them, and can lower the point group too. Wavenumbers are harmonic unless they're called anharmonic, and are for each element's commonest isotope. Whether a mode shows in infrared absorption or Raman scattering isn't calculated. A light atom's force constants and own wavenumbers are with every other atom held, along its three principal axes, and aren't lines of a spectrum. Its quartiles are those of the wavenumbers among which its kinetic energy along that axis is shared once all atoms move. Inside the host's bands these are rough, since they rest mostly on the perfect crystal's force constants, and are no sharp lines. A small v is a vacancy.", "notes": ["HSE06 has no value for a mode that may mix strongly with others in that method, or that it found unstable.", "PBEsol has no value for a mode that may mix strongly with others in that method, or that it found unstable.", "RPBE has no value for a mode that may mix strongly with others in that method, or that it found unstable."], "structure_in_r²SCAN": {"shape": "One N lies between the sites, with 1 B at 1.47 Å, 1 N at 1.49 Å and 3 Al at 1.98 to 2.14 Å. One B lies 0.31 Å from a 4-fold site of Al, with 4 N at 1.47 to 1.71 Å. Those two atoms are 1.47 Å apart.", "point_group": "Cs", "atoms_Å": {"N#1": "0.000 0.000 0.000", "B#2": "1.268 -0.738 -0.044", "N#3": "-0.819 0.479 -1.147", "N#4": "1.317 -0.762 1.602", "N#5": "1.152 -2.268 -0.765", "N#6": "2.544 0.136 -0.772", "Al#7": "-0.388 0.222 1.928", "Al#8": "-2.030 -0.609 -0.255", "Al#9": "-0.486 2.071 -0.254"}, "largest_force_left_eV/Å": 0.009}, "electrons_in_r²SCAN": {"net_spin_μB": 0, "least_gap_within_one_spin_at_the_k_point_eV": 4.16, "energies_of_other_net_spins_above_it_unrelaxed_eV": {"2 μB": 4.47}}, "top_of_the_host's_phonon_bands_in_r²SCAN": "898 cm⁻¹, from the force constants of a perfect cell of 160 sites. Those lack the long-range field of the longest longitudinal optical waves, which may lie higher, or in a gap. Without that field a gap among the optical bands can also close, and a mode in it then isn't listed.", "local_modes": [{"r²SCAN_wavenumber_cm⁻¹": 1192, "degeneracy": 1, "lies": "33% above the host's phonon bands", "motion": "It's shared by N#1 and B#2.", "shares_of_its_kinetic_energy": {"N#1": 0.51, "B#2": 0.32, "N#3": 0.14}, "moves_for_a_longest_of_1": {"N#1": "-0.83 0.48 -0.29", "B#2": "0.77 -0.45 -0.03", "N#3": "0.19 -0.11 0.48", "N#4": "0.00 0.00 0.08", "N#5": "-0.05 -0.03 -0.02", "N#6": "0.00 0.06 -0.02"}, "changes_of_bonds_with_those_moves": {"N#1–B#2": 1.84, "B#2–N#5": -0.33, "B#2–N#6": -0.31, "N#1–N#3": -1.35, "N#1–Al#7": 0.1, "N#1–Al#8": -0.69, "N#1–Al#9": -0.69}, "direction_of_N#1's_move": "73° from the c axis", "isotopes_in_r²SCAN": [{"change": "¹⁰B in place of ¹¹B at B#2", "wavenumber_cm⁻¹": 1212, "shift_cm⁻¹": 20.0}, {"change": "¹⁵N in place of ¹⁴N at N#1", "wavenumber_cm⁻¹": 1172, "shift_cm⁻¹": -20.1}, {"change": "¹⁵N in place of ¹⁴N at N#3", "wavenumber_cm⁻¹": 1187, "shift_cm⁻¹": -5.4}], "by_method_cm⁻¹": {"r²SCAN": 1192, "HSE06": 1235, "PBEsol": 1183, "RPBE": 1174}, "methods'_range_as_%_of_their_mean": 5.1}, {"r²SCAN_wavenumber_cm⁻¹": 983, "degeneracy": 1, "lies": "9% above the host's phonon bands", "shares_of_its_kinetic_energy": {"N#3": 0.4, "N#1": 0.26, "B#2": 0.2, "N#4": 0.03}, "moves_for_a_longest_of_1": {"N#1": "-0.15 0.09 0.78", "B#2": "0.68 -0.41 0.01", "N#3": "-0.12 0.07 -0.99", "N#4": "-0.19 0.13 -0.10", "N#5": "-0.10 -0.04 -0.06", "N#6": "-0.01 0.12 -0.06", "Al#7": "0.05 -0.03 -0.04", "Al#8": "-0.09 -0.07 0.06", "Al#9": "0.00 0.11 0.06"}, "changes_of_bonds_with_those_moves": {"N#1–B#2": 0.98, "B#2–N#4": -0.14, "B#2–N#5": -0.24, "B#2–N#6": -0.21, "N#1–N#3": 1.34, "N#1–Al#7": -0.85}, "direction_of_N#1's_move": "12° from the c axis", "isotopes_in_r²SCAN": [{"change": "¹⁰B in place of ¹¹B at B#2", "wavenumber_cm⁻¹": 992, "shift_cm⁻¹": 9.1}, {"change": "¹⁵N in place of ¹⁴N at N#1", "wavenumber_cm⁻¹": 975, "shift_cm⁻¹": -7.9}, {"change": "¹⁵N in place of ¹⁴N at N#3", "wavenumber_cm⁻¹": 970, "shift_cm⁻¹": -13.0}], "by_method_cm⁻¹": {"r²SCAN": 983, "HSE06": 1004, "PBEsol": 969, "RPBE": 964}, "methods'_range_as_%_of_their_mean": 4.1}, {"r²SCAN_wavenumber_cm⁻¹": 598, "degeneracy": 1, "lies": "in the gap between the host's phonon bands, from 577 to 623 cm⁻¹", "shares_of_its_kinetic_energy": {"N#5": 0.19, "N#6": 0.15, "N#1": 0.1, "N#4": 0.06, "Al#8": 0.02, "Al#9": 0.02}, "moves_for_a_longest_of_1": {"N#1": "0.25 -0.15 -0.64", "B#2": "0.13 0.08 0.31", "N#3": "-0.02 -0.04 -0.18", "N#4": "-0.44 0.24 0.22", "N#5": "0.13 -0.95 -0.30", "N#6": "0.78 0.36 -0.19", "Al#7": "-0.04 0.02 0.12", "Al#8": "-0.12 -0.22 0.04", "Al#9": "0.06 0.21 0.08"}, "changes_of_bonds_with_those_moves": {"N#1–B#2": -0.25, "B#2–N#4": -0.11, "B#2–N#5": 1.19, "B#2–N#6": 0.84, "N#1–N#3": -0.17, "N#1–Al#7": 0.82, "N#1–Al#8": 0.29, "N#1–Al#9": 0.3}, "isotopes_in_r²SCAN": [{"change": "¹⁵N in place of ¹⁴N at N#1", "wavenumber_cm⁻¹": 596, "shift_cm⁻¹": -2.0}]}], "light_atoms_in_r²SCAN": [{"atom": "B#2", "neighbours_Å": {"N#1": 1.468, "N#4": 1.647, "N#5": 1.695, "N#6": 1.709}, "principal_axes": [{"axis": "-0.86 0.51 -0.11", "force_constant_eV/Å²": 34.0, "own_wavenumber_cm⁻¹": 916, "quartiles_cm⁻¹": [640, 980, 1190]}, {"axis": "-0.07 0.10 0.99", "force_constant_eV/Å²": 16.6, "own_wavenumber_cm⁻¹": 640, "quartiles_cm⁻¹": [520, 580, 760]}, {"axis": "0.51 0.86 -0.05", "force_constant_eV/Å²": 12.1, "own_wavenumber_cm⁻¹": 547, "quartiles_cm⁻¹": [450, 490, 610]}]}, {"atom": "N#1", "neighbours_Å": {"B#2": 1.468, "N#3": 1.489, "Al#7": 1.979, "Al#8": 2.135, "Al#9": 2.142}, "principal_axes": [{"axis": "-0.83 0.49 -0.26", "force_constant_eV/Å²": 45.8, "own_wavenumber_cm⁻¹": 943, "quartiles_cm⁻¹": [540, 1190, 1190]}, {"axis": "-0.23 0.13 0.96", "force_constant_eV/Å²": 29.5, "own_wavenumber_cm⁻¹": 756, "quartiles_cm⁻¹": [600, 780, 980]}, {"axis": "0.50 0.86 0.00", "force_constant_eV/Å²": 5.8, "own_wavenumber_cm⁻¹": 336, "quartiles_cm⁻¹": [150, 210, 360]}]}], "bonds_by_method_Å": {"N#1–B#2": {"r²SCAN": 1.468, "HSE06": 1.47, "PBEsol": 1.476, "RPBE": 1.477}}, "host_crystal": {"primitive_cell_Å": ["3.1071 0.0000 0.0000", "-1.5536 2.6908 0.0000", "0.0000 0.0000 4.9789"], "supercell_matrices": {"72 sites": [[-3, -1, -1], [3, 1, -1], [0, -3, 1]]}}, "run_times": ["r²SCAN relaxation, force constants and local modes, in VASP, in the small cell (73 atoms): 4,509 s on 16 vCPUs (AMD EPYC).", "HSE06 relaxation and displacements, in VASP, in the small cell (73 atoms): 1,069 s on 16 vCPUs (AMD EPYC).", "PBEsol relaxation and displacements, in VASP, in the small cell (73 atoms): 312 s on 16 vCPUs (AMD EPYC).", "RPBE relaxation and displacements, in VASP, in the small cell (73 atoms): 212 s on 16 vCPUs (AMD EPYC).", "r²SCAN single point at another spin, in VASP, in the small cell (73 atoms): 97 s on 16 vCPUs (AMD EPYC)."]}